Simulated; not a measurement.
{"title": "A molecule breaks one of a surface atom's bonds (the etchant: F₂; the proton's relay: none; the surface: 4H-SiC(000-1), with one F on each top C atom; the site: 1; the bond: to *Si (a back bond); the atom's end groups: F₃; the atom's bonds to the solid: 1; the earlier steps: 2 × F₂)", "sort": "a molecule breaks one of a surface atom's bonds", "series": [{"series": "A molecule breaks one of a surface atom's bonds (the etchant: F₂; the proton's relay: none; the atom's end groups: F₃; the atom's bonds to the solid: 1; the earlier steps: 2 × F₂; the kind of bond: one to the solid)", "what_changes": "the surface and its site", "here": "4H-SiC(000-1), with one F on each top C atom; site 1; (*Si)CF₃; bond to *Si (a back bond)"}, {"series": "A molecule breaks one of a surface atom's bonds (the etchant: F₂; the proton's relay: none; the surface: 4H-SiC(000-1), with one F on each top C atom; the site: 1; the atom's end groups at first: F; the kind of bond: one to the solid; the earlier steps' gas: F₂)", "what_changes": "the number of earlier steps on that atom", "here": "2, (*Si)CF₃, bond to *Si (a back bond)"}], "method": "The structures were to be converged with r²SCAN+rVV10 on a slab, in VASP 6.6.1, after any search for them with a learned potential.", "no_result": "An earlier step's product didn't relax, or didn't hold together, in DFT. ", "run_times": ["r²SCAN+rVV10 relaxation in VASP, with the learned potential PET-MAD choosing the steps (120 atoms): 377 s on 16 vCPUs (AMD EPYC).", "r²SCAN+rVV10 single point in VASP, after a rough start in RPBE, 3 runs (120 to 122 atoms): 210 to 1,023 s each on 32 vCPUs (AMD EPYC).", "search for the lowest product with the learned potential PET-MAD and D3(BJ) (122 atoms): 343 s on 16 vCPUs (AMD EPYC).", "r²SCAN+rVV10 relaxation in VASP, with the learned potential PET-MAD choosing the steps, 2 runs (120 to 122 atoms): 251 to 548 s each on 32 vCPUs (AMD EPYC).", "r²SCAN+rVV10 relaxation of a molecule in VASP, with the learned potential PET-MAD choosing the steps (2 atoms): 123 s on 8 vCPUs (AMD EPYC).", "r²SCAN+rVV10 single point of a molecule in VASP, after a rough start in RPBE (2 atoms): 95 s on 8 vCPUs (AMD EPYC)."]}